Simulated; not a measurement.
{"formula": "Cu3Bi", "space_group": "P-3m1", "property": "orbital make-up of the electronic states", "method": {"name": "r²SCAN+rVV10, with Löwdin's projections of the states", "program": "our DFT code", "known_error": "In our tests on 61 crystals, our DFT code and VASP agreed within 0.05 eV on a centre and 1 point on a share nine times in ten, but another choice of orbitals often changes a share by 10 to 60% of itself, and typically moves a centre by 0.1 eV, or by 0.3 for an early metal's d and 0.7 for a metal's p."}, "notes": ["Our DFT code projects the states on free atoms' orbitals, made orthogonal by Löwdin's method, and our own script averages over energy, so counts and shares are approximate.", "A shell's centre is the mean energy of the middle 80% of its filled states, over all its element's atoms, and its marks are the means around their 10% and 90% points. Its count includes its share of the bonds, so a formally empty shell has one too.", "Energies are from the Fermi level, and states are counted down to −12 eV, or −17 for Bi 6s and Bi 6p. A shell may have gaps between its marks, so its centre is a mean and needn't be a level. Weight in a distant band can pull a mark far out, and the centre too.", "Densities of states are of both spins, and are converged to about 5%, except beside narrow peaks and in dips. Those at the Fermi level are averaged over about 0.1 eV, so beside a steep edge they take in its tail.", "The rest of the states lies in shells that aren't named, such as most elements' outer s, or in no orbital, as between the atoms. Most metals' empty p shells aren't projected on, so their neighbours' counts and shares take in part of that weight.", "These states are calculated without spin–orbit coupling, which would split Bi 6p."], "values": {"filled_shells": {"Cu 3d": {"electrons_per_atom": 9.8, "centre_eV": -3.11, "lower_mark_eV": -4.5, "upper_mark_eV": -1.9}, "Bi 6s": {"electrons_per_atom": 1.9, "centre_eV": -10.9, "lower_mark_eV": -12.2, "upper_mark_eV": -4.7}, "Bi 6p": {"electrons_per_atom": 3.4, "centre_eV": -2.95, "lower_mark_eV": -5.8, "upper_mark_eV": -0.5}}, "states_at_the_fermi_level_per_eV_per_atom": 0.4, "mean_states_per_eV_per_atom_in_ranges_from_the_fermi_level": {"−1.5 to 0 eV": 0.46, "−0.3 to 0 eV": 0.39, "0 to 0.3 eV": 0.42, "0 to 1.5 eV": 0.31}, "shares_at_the_fermi_level_percent": {"Bi 6p": 49, "Cu 3d": 24, "Bi 6s": 1, "the rest": 26}, "states_at_the_fermi_level_per_eV_per_atom_of_its_element": {"Cu 3d": 0.13, "Bi 6s": 0.02, "Bi 6p": 0.78}}, "structure": {"cell": {"a": 4.053, "c": 9.457}, "sites": [["Cu", "2c", 0, 0, 0.1303], ["Cu", "2d", "1/3", "2/3", 0.0515], ["Cu", "2d", "1/3", "2/3", 0.7962], ["Bi", "2d", "1/3", "2/3", 0.3479]], "relaxed_in": "r²SCAN+rVV10", "starting_structure": "a guess, made by putting other elements into another crystal's structure, and relaxing or resizing it with learned potentials"}, "ground_state": {"method": "r²SCAN+rVV10", "program": "our DFT code", "energy_above_hull_meV_per_atom": 113, "magnetic_order": "none"}, "notes_on_the_results": {"notes": ["Within 1.5 eV of the Fermi level the density of states, per eV and atom and averaged over about 0.1 eV, is highest (0.65) at the lower end of that range. Within 1.5 eV of the Fermi level it is lowest (0.18) at the upper end of that range."]}, "run_times": {"this_property": ["Our DFT code, r²SCAN+rVV10 single point with density of states (8 atoms, 400 k-points, 2,527-point k-mesh for the density of states): 18 s on 16 vCPUs (AMD EPYC)."]}}